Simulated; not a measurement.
{"formula": "Mg2Rh4Pt2B", "space_group": "I4/mmm", "property": "Bader charges", "method": {"name": "r²SCAN, with Bader's analysis of the density", "program": "our DFT code", "known_error": "In our tests on over 100 crystals, our DFT code's and VASP's mean charges of an element differed by 0.01 e in the median, and by about 0.3 e at most, in perchlorates, where our DFT code's match a calculation with all the electrons."}, "notes": ["A Bader charge is not an oxidation state: in a salt it's usually smaller, and in an alloy it also counts how the atoms share the space.", "Our own script averages the atoms' charges, and gives any maximum of the density on a bond between two like atoms of a non-metal or metalloid to those atoms.", "Electrons between the atoms, as in an electride, count as an atom's unless the density has a maximum there.", "The values leave out spin–orbit coupling."], "values": {"mean_charges_e": {"Mg": 1.64, "Rh": -0.44, "Pt": -0.9, "B": 0.31}, "mean_basin_volumes_Å3": {"Mg": 5.2, "Rh": 17.4, "Pt": 20.2, "B": 5.3}}, "structure": {"cell": {"a": 5.621, "c": 7.959}, "sites": [["Mg", "4d", 0, 0.5, 0.25], ["Rh", "8h", 0.2582, 0.2582, 0], ["Pt", "4e", 0, 0, 0.2602], ["B", "2a", 0, 0, 0]], "relaxed_in": "r²SCAN", "starting_structure": "a guess, made by putting other elements into another crystal's structure, and relaxing or resizing it with learned potentials"}, "ground_state": {"method": "r²SCAN", "program": "our DFT code", "energy_above_hull_meV_per_atom": 8, "magnetic_order": "none"}, "run_times": {"this_property": ["Our DFT code, r²SCAN single point with Bader charges (9 atoms, 9×9×9 k-mesh): 30 s on 4 vCPUs (AMD EPYC)."]}}